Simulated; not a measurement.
{"material": "R-3m Ca₂AsI(0001) on P6₃/mmc SrCuAs(11-20)", "family": "junctions of semiconductors and insulators", "design": {"substrate": "SrCuAs", "film": "Ca2AsI", "fit": 1}, "method": "One abrupt interface between two stoichiometric slabs in vacuum, at 0 K, with the film strained to the substrate. Indices are on the axes of each space group's standard setting. Each crystal was relaxed beforehand in r²SCAN+rVV10 in VASP. The learned potential PET-MAD ranked its faces and endings, and with D3 chose the arrangement, and but for magnetic metals and some other magnets set the film's thinning and inner displacements and each slab's far face, which DFT holds as they are. r²SCAN+rVV10 in our DFT code (PAW, 480 eV, dipole correction) relaxed up to 6 Å on each side of the interface, and the same atoms of each slab alone, for up to three pairs of endings. The values are those of the pair with the highest work of separation less the cost of its two cuts, which is the potential's less what the bare slabs gain in DFT. Band edges are those of the unstrained bulk crystals in HSE06, plus any spin–orbit shift from r²SCAN in VASP, lined up by the atoms' potentials in each slab's middle, and followed to the interface along any field there.", "check_against_measurements": {"summary": "The valence offsets were compared with published measurements on 103 pairs, whatever face was measured, and the conduction offsets on 40, many of them derived from measured gaps. They were 0.91 and 0.93 eV off (root mean square). Half of the valence offsets were within 0.38 eV, but 19 missed by over 1 eV, and the worst by 3.9 eV. Sorted afterwards, those with a face that is said to be made neutral by a partly filled plane, or with a warning of a field, did no better than predicting no change, and those with a gap of over 6 eV were about 1.2 eV off. The work and the dipole are unchecked. About a fifth of the library was added after this comparison: most of its magnets, ordered alloys and semimetals, every crystal of over 24 atoms, and those with Pr, Nd or a noble gas.", "properties": {"valence offset": {"bar": "missed, with a mean error in a change of 0.92 eV, against a bar of 0.35 and 1.76 for predicting no change", "least_change_taken_as_resolved": "0.95 eV"}, "conduction offset": {"bar": "missed, with a mean error in a change of 0.70 eV, against a bar of 0.35 and 1.42 for predicting no change", "least_change_taken_as_resolved": "0.95 eV"}}}, "known_limit": "Our DFT code often warns that a k-mesh, which is shifted off Γ, lacks the crystal's symmetry. For 107 bulk crystals with that warning, the HSE06 gaps were within 0.1 eV of VASP's. Its effect on the slabs is untested.", "warnings": ["Nothing tests how far the two crystals would react in time, or whether this interface could be grown. Other faces, endings or oxygen contents can give very different values."], "caution": "Some of these results are doubtful; see the notes after them.", "substrate": {"formula": "SrCuAs", "space_group": "P6_3/mmc", "lattice_lengths_A": [4.242, 4.242, 8.512], "face": "(11-20)", "cells_in_the_ending": 1, "outer_planes_before_relaxing": "Sr₂Cu₂As₂, Sr₂Cu₂As₂ at 2.1 Å", "on_the_relaxed_bare_face": "each element's outermost atom lies at a depth of 0.0 Å for As, 0.0 Å for Sr and 0.3 Å for Cu", "hse06_gap_eV": 0.52, "r2scan_rvv10_gap_without_spin_orbit_coupling_eV": 0.11, "spin_orbit_coupling_included": true, "bare_ionisation_energy_eV": 3.35, "bare_electron_affinity_eV": 2.83}, "film": {"formula": "Ca2AsI", "space_group": "R-3m", "lattice_lengths_A": [4.372, 4.372, 22.211], "face": "(0001)", "cells_in_the_ending": 2, "outer_planes_before_relaxing": "I, Ca₂ at 2.3 Å", "on_the_relaxed_bare_face": "each element's outermost atom lies at a depth of 0.0 Å for I, 2.1 Å for Ca and 3.5 Å for As", "note": "The lattice lengths are the unstrained crystal's, and the bare levels the strained film's.", "hse06_gap_eV": 2.1, "r2scan_rvv10_gap_without_spin_orbit_coupling_eV": 1.8, "spin_orbit_coupling_included": true, "bare_ionisation_energy_eV": 4.97, "bare_electron_affinity_eV": 2.86}, "fit": "4 cells of Ca₂AsI(0001) on 1 of SrCuAs(11-20), with [1-100] along [1-100], in 62.5 Å² and 114 atoms; the film is strained by −2.6% and −3.0% in the plane and +2.2% along its normal", "values": {"valence_offset_eV": -1.71, "conduction_offset_eV": -0.13, "work_of_separation_J_per_m2": 0.46, "shortest_distance_across_A": 2.76, "interface_dipole_eV": -0.1, "alignment": "between types I and II, as the two conduction edges are nearly level"}, "standard_errors": {"valence_offset_eV": 0.2, "conduction_offset_eV": 0.2, "interface_dipole_eV": 0.2}, "definitions": {"valence_offset_eV": "The film's valence edge less the substrate's.", "conduction_offset_eV": "The film's conduction edge less the substrate's.", "work_of_separation_J_per_m2": "The energy to part the interface into two relaxed slabs, with the film still strained.", "shortest_distance_across_A": "The shortest distance between an atom of the substrate and one of the film.", "interface_dipole_eV": "How far joining raises the film's levels against the substrate's, from where a common vacuum level puts them.", "standard_errors": "Rough allowances for tied endings, a field in a slab, charge in r²SCAN's bands or a semimetal's gap on the k-mesh. They aren't statistical, and leave out the method's own error."}, "search": ["the learned potential PET-MAD, with D3's dispersion, relaxed 32 placings, and has a work of separation of 0.53 J/m² for this one", "SrCuAs ends, before relaxing and in one cell of its face, in Sr₂Cu₂As₂, Sr₂Cu₂As₂ at 2.1 Å", "Ca₂AsI(0001) is made neutral by a partly filled outer plane, and ends, before relaxing and in 2 cells of its face, in I, Ca₂ at 2.3 Å"], "other_endings": [], "bonding": "shortest distance across 2.76 Å (I–Cu, the film's atom first); contacts within 1.17 times their covalent radii and 0.7 Å of both atoms' shortest: I–Cu 3.2 per nm² at 2.76–2.83 Å, I–Sr 6.4 per nm² at 3.34–3.38 Å", "structure": {"cell_A": [[7.347, 0.0, 0.0], [0.0, 8.512, 0.0], [0.0, 0.0, 60.48]], "symbols": "Sr Sr Cu Cu As As Sr Sr Cu Cu As As Sr Sr Cu Cu As As Sr Sr Cu Cu As As Sr Sr Cu Cu As As Sr Sr Cu Cu As As Sr Sr Cu Cu As As Sr Sr Cu Cu As As Sr Sr Cu Cu As As Sr Sr Cu Cu As As Sr Sr Cu Cu As As I Ca Ca As As Ca Ca I I Ca Ca As As Ca Ca I I Ca Ca As As Ca Ca I I Ca Ca As As Ca Ca I I Ca Ca As As Ca Ca I I Ca Ca As As Ca Ca I", "substrate_atoms": 66, "positions_from_the_learned_potential_A": [[0.0, 8.51, 7.48], [0.0, 4.26, 7.48], [4.59, 2.13, 7.81], [2.76, 6.38, 7.81], [5.05, 6.38, 7.45], [2.3, 2.12, 7.45], [3.67, 8.51, 9.61], [3.67, 4.25, 9.61], [1.27, 2.13, 9.6], [6.08, 6.39, 9.6], [1.18, 6.38, 9.58], [6.16, 2.13, 9.57], [7.35, 8.51, 11.72], [0.0, 4.25, 11.72], [4.89, 2.13, 11.71], [2.45, 6.38, 11.71], [4.91, 6.38, 11.73], [2.44, 2.13, 11.73], [3.67, 0.0, 13.82], [3.67, 4.26, 13.82], [1.22, 2.13, 13.82], [6.12, 6.38, 13.82], [1.22, 6.38, 13.82], [6.12, 2.13, 13.82], [7.35, 0.0, 15.95], [7.35, 4.26, 15.95], [4.9, 2.13, 15.95], [2.45, 6.38, 15.95], [4.9, 6.38, 15.95], [2.45, 2.13, 15.95], [3.67, 0.0, 18.07], [3.67, 4.26, 18.07], [1.22, 2.13, 18.07], [6.12, 6.38, 18.07], [1.22, 6.38, 18.07], [6.12, 2.13, 18.07], [7.35, 0.0, 20.19], [7.35, 4.26, 20.19], [4.9, 2.13, 20.19], [2.45, 6.38, 20.19], [4.9, 6.38, 20.19], [2.45, 2.13, 20.19], [3.67, 0.0, 22.31], [3.67, 4.26, 22.31], [1.22, 2.13, 22.31], [6.12, 6.38, 22.31], [1.22, 6.38, 22.31], [6.12, 2.13, 22.31], [7.35, 8.51, 24.41], [0.0, 4.26, 24.41], [4.89, 2.13, 24.41], [2.47, 6.38, 24.41], [4.91, 6.38, 24.41], [2.44, 2.12, 24.41], [3.67, 0.0, 26.57], [3.68, 4.25, 26.56], [1.28, 2.13, 26.57], [6.08, 6.38, 26.56], [1.21, 6.38, 26.5], [6.14, 2.13, 26.51], [7.33, 0.01, 28.53], [7.34, 4.25, 28.53], [4.65, 2.13, 28.4], [2.7, 6.38, 28.38], [5.02, 6.38, 28.74], [2.33, 2.12, 28.76], [6.19, 2.13, 53.03], [1.03, 2.12, 50.79], [4.97, 8.51, 50.97], [7.27, 8.51, 49.27], [3.6, 2.13, 49.5], [2.44, 8.51, 47.94], [5.99, 2.13, 47.87], [4.83, 0.0, 45.63], [1.15, 2.13, 45.63], [7.28, 0.0, 43.33], [3.6, 2.13, 43.33], [6.05, 2.13, 41.85], [2.38, 4.26, 41.85], [1.16, 2.13, 40.36], [4.83, 0.0, 40.36], [3.6, 2.13, 38.06], [7.28, 0.0, 38.06], [6.06, 2.13, 35.79], [2.39, 0.03, 35.84], [4.81, 0.02, 34.27], [1.18, 2.13, 34.28], [7.3, 8.48, 32.9], [3.58, 2.13, 32.73], [6.1, 2.13, 30.83], [6.19, 6.39, 53.03], [1.03, 6.38, 50.79], [4.97, 4.26, 50.97], [7.27, 4.25, 49.27], [3.6, 6.38, 49.5], [2.44, 4.26, 47.94], [5.99, 6.38, 47.87], [4.83, 4.26, 45.63], [1.15, 6.39, 45.63], [7.28, 4.26, 43.33], [3.6, 6.39, 43.33], [6.05, 6.39, 41.85], [2.38, 0.0, 41.85], [1.16, 6.39, 40.36], [4.83, 4.26, 40.36], [3.6, 6.39, 38.06], [7.28, 4.26, 38.06], [6.01, 6.39, 35.83], [2.39, 4.23, 35.84], [4.81, 4.25, 34.26], [1.16, 6.39, 34.48], [7.3, 4.31, 32.9], [3.58, 6.39, 32.86], [1.28, 6.39, 30.73]], "relaxed_positions_A": [[0.0, 8.51, 7.48], [0.0, 4.26, 7.48], [4.59, 2.13, 7.81], [2.76, 6.38, 7.81], [5.05, 6.38, 7.45], [2.3, 2.12, 7.45], [3.67, 8.51, 9.61], [3.67, 4.25, 9.61], [1.27, 2.13, 9.6], [6.08, 6.39, 9.6], [1.18, 6.38, 9.58], [6.16, 2.13, 9.57], [7.35, 8.51, 11.72], [0.0, 4.25, 11.72], [4.89, 2.13, 11.71], [2.45, 6.38, 11.71], [4.91, 6.38, 11.73], [2.44, 2.13, 11.73], [3.67, 0.0, 13.82], [3.67, 4.26, 13.82], [1.22, 2.13, 13.82], [6.12, 6.38, 13.82], [1.22, 6.38, 13.82], [6.12, 2.13, 13.82], [7.35, 0.0, 15.95], [7.35, 4.26, 15.95], [4.9, 2.13, 15.95], [2.45, 6.38, 15.95], [4.9, 6.38, 15.95], [2.45, 2.13, 15.95], [3.67, 0.0, 18.07], [3.67, 4.26, 18.07], [1.22, 2.13, 18.07], [6.12, 6.38, 18.07], [1.22, 6.38, 18.07], [6.12, 2.13, 18.07], [7.35, 0.0, 20.19], [7.35, 4.26, 20.19], [4.9, 2.13, 20.19], [2.45, 6.38, 20.19], [4.9, 6.38, 20.19], [2.45, 2.13, 20.19], [3.67, 0.0, 22.31], [3.67, 4.26, 22.31], [1.22, 2.13, 22.31], [6.12, 6.38, 22.31], [1.22, 6.38, 22.31], [6.12, 2.13, 22.31], [7.35, 8.51, 24.41], [0.0, 4.26, 24.41], [4.89, 2.13, 24.42], [2.46, 6.38, 24.41], [4.91, 6.38, 24.42], [2.44, 2.13, 24.42], [3.67, 0.0, 26.55], [3.68, 4.25, 26.55], [1.27, 2.13, 26.56], [6.09, 6.38, 26.55], [1.21, 6.38, 26.51], [6.14, 2.13, 26.52], [7.34, 0.0, 28.52], [7.34, 4.25, 28.52], [4.66, 2.13, 28.41], [2.69, 6.38, 28.39], [5.0, 6.38, 28.74], [2.35, 2.13, 28.77], [6.18, 2.13, 53.07], [1.02, 2.13, 50.83], [4.97, 8.51, 51.01], [7.27, 8.51, 49.31], [3.6, 2.13, 49.54], [2.43, 8.51, 47.98], [5.99, 2.13, 47.9], [4.82, 0.0, 45.67], [1.15, 2.13, 45.67], [7.27, 0.0, 43.37], [3.6, 2.13, 43.37], [6.05, 2.13, 41.88], [2.37, 4.26, 41.88], [1.15, 2.13, 40.39], [4.82, 0.0, 40.39], [3.6, 2.13, 38.1], [7.27, 0.0, 38.1], [6.05, 2.13, 35.76], [2.4, 0.03, 35.83], [4.8, 0.01, 34.27], [1.19, 2.13, 34.31], [7.3, 8.48, 32.91], [3.57, 2.13, 32.69], [6.11, 2.13, 30.84], [6.18, 6.39, 53.07], [1.02, 6.38, 50.83], [4.97, 4.26, 51.01], [7.27, 4.26, 49.31], [3.6, 6.39, 49.54], [2.43, 4.26, 47.98], [5.99, 6.39, 47.9], [4.82, 4.26, 45.67], [1.15, 6.39, 45.67], [7.27, 4.26, 43.37], [3.6, 6.39, 43.37], [6.05, 6.39, 41.88], [2.37, 0.0, 41.88], [1.15, 6.39, 40.39], [4.82, 4.26, 40.39], [3.6, 6.39, 38.1], [7.27, 4.26, 38.1], [6.0, 6.39, 35.81], [2.4, 4.24, 35.83], [4.8, 4.25, 34.27], [1.16, 6.39, 34.5], [7.3, 4.3, 32.91], [3.59, 6.39, 32.83], [1.28, 6.39, 30.76]], "largest_force_eV_per_A": 0.052}, "notes_on_the_results": {"warnings": ["Ca₂AsI's bare levels, and so the dipole, are those of its partly filled plane, and may be far from a real surface's. So may the line-up, where the crystals hardly bond.", "In r²SCAN's narrower gaps the two crystals' bands overlap, so charge that passes between them may make the offsets too small.", "The joined cell has rearranged, moving an atom of I in Ca₂AsI by 2.6 Å, and another search could end elsewhere."]}, "run_times": ["structure search with the learned potential PET-MAD and D3 (114 atoms): 119 s on 16 vCPUs (AMD EPYC).", "r²SCAN+rVV10 potentials and edges of a bulk crystal in our DFT code, 2 runs (4 to 6 atoms): 8 s each on 16 vCPUs (AMD EPYC).", "HSE06 band edges of a bulk crystal in our DFT code, 2 runs (4 to 6 atoms): 9 to 10 s each on 16 vCPUs (AMD EPYC).", "r²SCAN+rVV10 relaxation of a slab in our DFT code, 3 runs (48 to 114 atoms): 48 to 163 s each on 16 vCPUs (AMD EPYC, Intel Xeon).", "r²SCAN+rVV10 single point of a slab in our DFT code, 3 runs (48 to 114 atoms): 75 to 385 s each on 16 vCPUs (AMD EPYC, Intel Xeon)."]}